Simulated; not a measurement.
{"film": "amorphous In–Ga oxide (In:Ga = 3:1)", "defect": "an added N₂ molecule", "series": "N₂ molecules in amorphous In–Ga oxide (In:Ga = 3:1), from site to site", "method": "Plane-wave PAW DFT in our DFT code, at the one k-point (¼, ¼, ¼) and at the film's own fixed lattice. r²SCAN found the structures, with the middle of a smooth cutoff at 330 eV in the searches and then at 540 eV. HSE06, DD-PBE0 and HISS are single points at those structures, at 510 eV. DD-PBE0 has 1/ε∞ = 0.255 of exact exchange, by the film's calculated ε∞, and HISS is a double range-separated hybrid. An even number of electrons was relaxed without spin, and then tested for a lower magnetic state in r²SCAN, but not in the hybrids. \"HSE06, relaxed\" is no single point, but has each structure converged again in HSE06. At each charge DFT relaxed starting structures about the site. Where a first round of those gave a form of the wanted sort, with an even number of electrons, a learned potential proposed more. The lowest form of that sort was taken, which needn't be the lowest in the cell. Where hops were searched, it then settled, step by step, into any lower minimum that it reaches with its charge kept, either over less than 0.2 eV or, if that minimum is no hop away, by a way no higher than its lowest hop. The film wasn't annealed about it. Only whole, neutral N₂ was searched. The first starts lay within about 3.5 Å of the chosen O, and were followed wherever they relaxed to. No dispersion correction was added, which would lower a molecule's energy in the film. Its turning and rattling are treated as harmonic vibrations, which is crude in a wide void. A formation energy counts from the free molecule at rest. The edges are from a 2×2×2 mesh through Γ. Electrons that spread over more than a quarter of the atoms are the band's, and give no value. Atoms' charges and spins, lengths and harmonic wavenumbers are r²SCAN's, the last with all but the defect's own atoms held. A free energy adds the ideal gases, those atoms' modes and an O₂'s spin states, less the chosen O's three modes for each O of the film that those atoms include or replace, and no other change in the film's vibrations or edges. To see whether the glass itself had relaxed, each of r²SCAN's forms was undone and relaxed, which can miss a gain. A form one hop away wasn't, and may include one. It's the end of a hop that was recorded, and others may end lower. In, Ga and Zn count as bonded to O, F or N within 2.65, 2.35 and 2.5 Å, and to Cl within 0.35 more. Two anions are bonded within 2.1 Å, or 2.3 with Cl. A metal's count of O leaves out an added O₂. Its bond to O is broken or made if it passes that length by 0.15 Å on both sides. Coordinates are in Å from the middle of the defect's anions, or from the O that has most of a lone hole, as are a form's distances to the chosen site and to other forms. The film's change leaves out any atom that is added or taken out, with its bonds.", "film's_making": "The film is modelled by 8 cubic, periodic and stoichiometric cells of 180 atoms, with no surface and no hydrogen of their own. A learned potential cooled each from a melt, at 10 K/ps from 1,900 to 700 K, at no pressure. r²SCAN relaxed the cells to zero pressure, though a cube keeps a shear stress of about 1 GPa, and aged them: it put a vacancy (neutral, and +2) or a proton at each O, or a hydride beside each metal atom, relaxed, undid that and relaxed again, and kept any form that was over 0.04 eV lower with no O–O or metal–metal bond. A wider search can still find lower ones. A sputtered or ALD film isn't made so, and its structure may differ.", "known_errors": "At 30 sites of ten such defects in three compositions, r²SCAN's search was repeated with up to twice the starts and other random shakes. Of their 55 forms, 51 kept their energy within 0.05 eV. The other four differed by 0.3 to 0.5 eV (20 to 35% of r²SCAN's mean gap), two each way, so a search can miss a lower form. In cells four times as large, relaxed again in r²SCAN at the lower cutoff and with no new search, 55 formation energies moved by 0.13 eV, and 39 levels by 0.12 (root mean squares; both about 9% of that gap). Those of charged added O, of two holes and of two trapped electrons moved by up to 0.5. At the same structures, 16 r²SCAN levels differed in VASP by 0.04 eV, and 47 formation energies by 0.08 (root mean squares; 3 and 6% of that gap).", "lab_check": "No energy or level of this defect in an amorphous film was compared with a measurement, so those and their trends with composition are unchecked.", "cell": {"atoms": "In54 Ga18 O108", "side_Å": 13.25, "film's_density_g/cm³": 6.51}, "site": "cell 8, site 117, an O that was chosen beside its cell's widest void", "cell's_gap_eV": {"r²SCAN": 1.32, "HSE06": 2.29, "DD-PBE0": 3.03, "HISS": 3.22, "HSE06, relaxed": 2.32}, "charges": [{"charge": "0", "starting_structures": "36", "it_is": "an N₂ molecule", "bonds": ["N–N at 1.092 Å"], "its_anions": [{"atom": "N", "its_metals_(and_how_many_O_each_has)": "In at 2.40 Å (5 O)", "Bader_charge_e": -0.08}, {"atom": "N", "its_metals_(and_how_many_O_each_has)": "none", "Bader_charge_e": 0.0}], "from_the_chosen_site_Å": 1.64, "film's_change": {"furthest_move": "Ga by 1.54 Å", "move_over_0.5_Å": "1 Ga, 5 O and 1 In", "bonds_broken": "2 In–O and 2 Ga–O", "bonds_made": "3 In–O and 2 Ga–O"}, "atoms_within_3.5_Å_xyz": "N 0.19 -0.36 -0.36; N -0.19 0.36 0.36; O -0.44 2.30 -1.25; O -2.73 -0.89 0.02; O -0.12 -1.03 2.68; In -2.02 -0.77 1.94; In 1.80 -1.75 -1.48; O 1.74 1.44 1.93; O 2.88 -0.88 0.19; O 1.88 0.08 -2.63; O 0.50 -3.16 -0.66; O -1.81 0.13 -2.75; In -1.76 2.77 0.37; Ga 3.10 0.85 0.83; In -0.08 1.30 -3.07; O -2.36 1.40 2.01", "its_own_atoms'_wavenumbers_cm⁻¹": [2402, 253, 229, 209, 203, 127], "formation_energy_eV": {"r²SCAN": 1.48, "HSE06": 1.89, "DD-PBE0": 1.87, "HISS": 1.8, "HSE06, relaxed": 1.85}, "to_add_for_a_free_energy_eV": {"against": "1 bar of N₂"}}], "notes": ["At charge 0, the film doesn't go back once the defect is undone, but in r²SCAN stays 0.56 eV over where it began."], "note_on_the_runs": "A run of rough relaxations has up to four, with the time of all and the steps of the longest.", "run_times": ["rough r²SCAN relaxations of a search, in our DFT code, 11 runs (180 to 182 atoms): 133 to 910 s each on 4 vCPUs (AMD EPYC, Intel Xeon).", "relaxations with a learned potential, and not DFT (182 atoms): 7 s on one shared H100.", "r²SCAN relaxation and single point, in our DFT code, 3 runs (180 to 182 atoms): 178 to 529 s each on 8 vCPUs (AMD EPYC, AMD EPYC 9755).", "single points in HSE06, DD-PBE0, HISS, with the search for lower states, in our DFT code, 2 runs (180 to 182 atoms): 55 to 60 s each on one H100.", "HSE06 relaxation and single point, in our DFT code, 2 runs (180 to 182 atoms): 25 to 27 s each on one H100.", "r²SCAN force constants by finite differences, in our DFT code, 2 runs (180 to 182 atoms): 359 to 813 s each on 8 vCPUs (AMD EPYC 9755).", "the molecule N₂ in each method, with its modes, in our DFT code (2 atoms): 208 s on 8 vCPUs (AMD EPYC 9755).", "rough r²SCAN relaxations of a search, in our DFT code (180 atoms): 46 s on 8 vCPUs (AMD EPYC).", "single points in r²SCAN, HSE06, DD-PBE0, HISS, with the search for lower states, in our DFT code (180 atoms): 147 s on one H100.", "single points in HSE06, with the search for lower states, in our DFT code (180 atoms): 44 s on one H100."]}